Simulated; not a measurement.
{"formula": "BaTiIr", "space_group": "P4/nmm", "property": "plasma frequency and Fermi velocity", "method": {"name": "r²SCAN", "program": "The DFT code and BoltzTraP2 26.3.1", "known_error": "In our tests on 28 metals, its plasma frequencies missed the measured ones by 13% in the median and were mostly too high, most of all in the magnets Fe and FeSn, at 1.7 and 2.6 times the measured."}, "notes": ["BoltzTraP2 interpolated the bands from 720 irreducible k-points. The sums over the Fermi surface are at 300 K, without spin–orbit coupling. The plasma frequency is Drude's, unscreened. All electrons are taken to have one mean free path λ, which isn't calculated. Correlations that make electrons heavier are left out."], "caution": "The crystal's structure or ground state is in some doubt; see the notes after the results.", "structure": {"origin_choice": 2, "cell": {"a": 4.313, "c": 9.689}, "sites": [["Ba", "2c", 0.25, 0.25, 0.3036], ["Ti", "2a", 0.75, 0.25, 0], ["Ir", "2c", 0.25, 0.25, 0.8657]], "relaxed_in": "r²SCAN", "starting_structure": "a guess, made by putting other elements into a known structure and scaling its cell"}, "values": {"plasma_frequency_eV": 2.26, "rms_fermi_velocity_1e5_m_per_s": 2.57, "resistivity_times_mean_free_path_1e-16_ohm_m2": 25.8, "lowest_plasma_frequency_eV": 1.09, "highest_plasma_frequency_eV": 2.66, "resistivity_times_mean_free_path_along_best_axis_1e-16_ohm_m2": 18.6, "resistivity_times_mean_free_path_along_worst_axis_1e-16_ohm_m2": 109}, "ground_state": {"method": "r²SCAN", "program": "dft", "energy_above_hull_meV_per_atom": 101, "magnetic_order": "none"}, "notes_on_the_results": {"notes": ["The plasma frequency is 2.66 eV in the ab plane and 1.09 along c, with a root mean square of 2.26. On their own k-mesh, these sums have 0.89 states per eV and atom at the Fermi level.", "The resistivity times λ is 18.6 × 10⁻¹⁶ Ω m² in the ab plane and 109 along c, with a harmonic mean of 25.8.", "The remaining notes are on the crystal's structure and ground state.", "The crystal's relaxation moved far from the starting structure.", "Spin–orbit coupling takes the ground state's density of states at the Fermi level from 0.91 to 1.26 per eV per atom. So large a change may come from a sharp peak, and is then unreliable."]}, "run_times": {"this_property": ["r²SCAN single point with band energies, 2 runs (6 atoms, 256 k-points): 15 s (bands at 126 k-points) and 23 s (bands at 50 k-points) on 4 vCPUs (Intel Xeon).", "r²SCAN single point with band energies, 5 runs (6 atoms, 256 k-points): from 12 s (bands at 320 k-points) to 19 s (bands at 720 k-points) on 16 vCPUs (Intel Xeon), summing to 74 s.", "BoltzTraP2, band interpolation and Boltzmann transport, 4 runs (6 atoms, 5 bands): from 2 s (50 irreducible k-points) to 6 s (720 irreducible k-points) on 4 vCPUs (AMD EPYC), summing to 13 s.", "Together these used 23 vCPU-minutes."]}}